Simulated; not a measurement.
{"material": "P6₃/mmc AuSn(10-11) on F-43m ZnTe(100)", "family": "metals on semiconductors and insulators", "design": {"substrate": "ZnTe", "film": "AuSn", "fit": 1}, "method": "One abrupt interface between two stoichiometric slabs in vacuum, at 0 K, with the film strained to the substrate. Indices are on the axes of each space group's standard setting. Each crystal was relaxed beforehand in r²SCAN+rVV10 in VASP. The learned potential PET-MAD ranked its faces and endings, and with D3 chose the arrangement, and but for magnetic metals and some other magnets set the film's thinning and inner displacements and each slab's far face, which DFT holds as they are. r²SCAN+rVV10 in our DFT code (PAW, 480 eV, dipole correction) relaxed up to 6 Å on each side of the interface, and the same atoms of each slab alone, for up to three pairs of endings. The values are those of the pair with the highest work of separation less the cost of its two cuts, which is the potential's less what the bare slabs gain in DFT. That pair's bare film is then compared, by its shape, with a table, made once beforehand, of the substrates that this library's calculations relaxed for the same cut of its face. Here the most like of them lies clearly above the lowest in a cell that tiles this one, of those with no more paired anions. So the film is also started from that lowest slab, strained to fit, and relaxed and run in the same way as the search's. It ends 0.25 J/m² lower, so the work of separation, the film's bare levels and the dipole are that film's. Band edges are those of the unstrained bulk crystals in HSE06, plus any spin–orbit shift, lined up by the atoms' potentials in each slab's middle, and followed to the interface along any field there. The spin–orbit shifts of ZnTe are from r²SCAN in VASP.", "check_against_measurements": {"summary": "The barriers were compared with published measurements on 249 pairs, whatever face was measured and with a pair's two barriers related by its measured gap, and were 0.45 eV off for electrons and 0.53 for holes (root mean square), with the largest misses on wide gaps. Their differences between two substrates under one metal beat predicting none, though for electrons only narrowly without the gaps of over 5 eV, but those between two metals on one substrate didn't: they were 0.44 eV off against 0.38, though 70% of those measured at 0.2 eV or more had the right sign. The works were compared with those of 62 pairs, mostly from liquid drops on ceramics or glass and then raised by 28% (the median by which the solid metals' calculated surface energies exceed their liquids' measured surface tensions), and were 0.76 J/m² too high on average, most of all on nitrides, SiC and diamond, and their differences were worse than predicting none (1.04 against 0.54 J/m²). The dipole is unchecked. Where two metals' barriers were calculated to differ by 0.65 eV or more, the measured difference was typically a third of that, so a ranking of metals is the calculation's, and may not hold in real contacts. The 25 electron barriers that were calculated at 0.6 eV or less, with 1.5 eV or more for holes, were 0.5 eV too low on average. About a fifth of the library was added after this comparison: most of its magnets, ordered alloys and semimetals, every crystal of over 24 atoms, and those with Pr, Nd or a noble gas. Eleven electron barriers with those metals, seven of them Cr's, were then 0.77 eV off, or 0.43 without Cr on BN, which was 2.2 eV too low. Three more were stopped unfinished.", "properties": {"electron barrier": {"bar": "missed, with an error in a change of substrate of 0.63 eV, against a bar of 0.40 and 1.31 for predicting no change", "least_change_taken_as_resolved": "0.65 eV"}, "hole barrier": {"bar": "missed, with an error in a change of substrate of 0.80 eV, against a bar of 0.40 and 1.71 for predicting no change", "least_change_taken_as_resolved": "0.8 eV"}}, "failed": {"a barrier's change between two metals on one substrate": "an error of 0.44 eV, against a bar of 0.40 and 0.38 for predicting no change", "work of separation": "an error in a change of 1.04 J/m², against a bar of 0.45 and 0.54 for predicting no change"}}, "known_limit": "Against measurements of liquid metals on crystals with a gap, this method's works of separation did worse than predicting no change. They are those of ideal, clean faces, and can be many times the measured ones, above all on diamond, SiC and nitrides. Our DFT code often warns that a k-mesh, which is shifted off Γ, lacks the crystal's symmetry. For 107 bulk crystals with that warning, the HSE06 gaps were within 0.1 eV of VASP's. Its effect on the slabs is untested.", "warnings": ["Nothing tests how far the two crystals would react in time, or whether this interface could be grown. Other faces, endings or oxygen contents can give very different values."], "caution": "Some of these results are doubtful; see the notes after them.", "substrate": {"formula": "ZnTe", "space_group": "F-43m", "lattice_lengths_A": [6.085, 6.085, 6.085], "face": "(100)", "cells_in_the_ending": 2, "outer_planes_before_relaxing": "Zn, Te₂ at 1.5 Å", "on_the_relaxed_bare_face": "each element's outermost atom lies at a depth of 0.0 Å for Zn and 0.0 Å for Te", "hse06_gap_eV": 2.03, "r2scan_rvv10_gap_without_spin_orbit_coupling_eV": 1.83, "spin_orbit_coupling_included": true, "bare_ionisation_energy_eV": 5.19, "bare_electron_affinity_eV": 3.15}, "film": {"formula": "AuSn", "space_group": "P6_3/mmc", "lattice_lengths_A": [4.334, 4.334, 5.586], "face": "(10-11)", "cells_in_the_ending": 1, "outer_planes_before_relaxing": "Au, AuSn at 1.4 Å, Sn at 1.8 Å", "on_the_relaxed_bare_face": "each element's outermost atom lies at a depth of 0.0 Å for Sn and 1.3 Å for Au", "note": "The lattice lengths are the unstrained crystal's, and the bare levels the strained film's.", "bare_work_function_eV": 4.33}, "fit": "4 cells of AuSn(10-11) on 6 of ZnTe(100), with [1-210] along [01-1], in 111.1 Å² and 136 atoms; the film is strained by −0.7% and −4.1% in the plane and +3.6% along its normal", "values": {"electron_barrier_eV": 1.47, "hole_barrier_eV": 0.57, "work_of_separation_J_per_m2": 0.57, "shortest_distance_across_A": 2.56, "interface_dipole_eV": -0.29}, "standard_errors": {}, "definitions": {"electron_barrier_eV": "The substrate's conduction edge less the Fermi level.", "hole_barrier_eV": "The Fermi level less the substrate's valence edge.", "work_of_separation_J_per_m2": "The energy to part the interface into two relaxed slabs, with the film still strained.", "shortest_distance_across_A": "The shortest distance between an atom of the substrate and one of the film.", "interface_dipole_eV": "How far joining raises the film's levels against the substrate's, from where a common vacuum level puts them."}, "search": ["the learned potential PET-MAD, with D3's dispersion, relaxed 32 placings of 4 pairs of endings, and has a work of separation of 0.83 J/m² for this one, against its own bare slabs", "ZnTe(100) is made neutral by a partly filled outer plane, and ends, before relaxing and in 2 cells of its face, in Zn, Te₂ at 1.5 Å", "AuSn ends, before relaxing and in one cell of its face, in Au, AuSn at 1.4 Å, Sn at 1.8 Å"], "other_endings": null, "bonding": "shortest distance across 2.56 Å (Au–Zn, the film's atom first); contacts within 1.17 times their covalent radii and 0.7 Å of both atoms' shortest: Au–Zn 4.5 per nm² at 2.56–2.70 Å, Au–Te 5.4 per nm² at 2.75–3.16 Å, Sn–Zn 1.8 per nm² at 2.84–2.89 Å", "structure": {"cell_A": [[0.0, 8.606, 0.0], [-12.909, -4.303, 0.0], [0.0, 0.0, 43.2]], "symbols": "Zn Te Te Zn Zn Te Te Zn Zn Te Te Zn Zn Te Te Zn Zn Te Te Zn Zn Te Te Zn Zn Te Te Zn Zn Te Te Zn Zn Te Te Zn Zn Te Te Zn Zn Te Te Zn Zn Te Te Zn Zn Te Te Zn Zn Te Te Zn Zn Te Te Zn Zn Te Te Zn Zn Te Te Zn Zn Te Te Zn Sn Au Sn Au Sn Au Sn Au Sn Au Sn Au Sn Au Sn Au Sn Au Sn Au Sn Au Sn Au Sn Au Sn Au Sn Au Sn Au Sn Au Sn Au Sn Au Sn Au Sn Au Sn Au Sn Au Sn Au Sn Au Sn Au Sn Au Sn Au Sn Au Sn Au Sn Au Sn Au", "substrate_atoms": 72, "positions_from_the_learned_potential_A": [[-0.0, 0.01, 7.09], [-8.6, -2.43, 7.14], [-8.6, 2.44, 7.14], [-10.75, -2.15, 8.73], [-10.76, 2.15, 8.73], [-10.77, 4.3, 10.27], [-6.44, 4.3, 10.27], [0.0, 0.0, 11.79], [-8.61, 4.3, 11.79], [-8.61, -2.15, 13.31], [-8.61, 2.15, 13.31], [-10.76, -2.15, 14.83], [-10.76, 2.15, 14.83], [-10.76, 4.3, 16.35], [-6.45, 4.3, 16.35], [0.0, 0.0, 17.88], [-8.61, 4.3, 17.88], [-8.64, -2.16, 19.39], [-8.56, 2.15, 19.41], [-10.79, -2.16, 20.93], [-10.68, 2.19, 20.93], [-10.98, 4.26, 22.51], [-6.37, 4.31, 22.44], [-8.62, 5.1, 23.43], [-4.31, 4.31, 7.09], [-12.9, 1.87, 7.14], [-12.91, -1.86, 7.14], [-2.15, 6.45, 8.73], [-2.15, 2.15, 8.73], [-2.16, 4.3, 10.27], [-10.74, 0.0, 10.27], [-4.3, 4.3, 11.79], [0.0, 4.3, 11.79], [0.0, 6.45, 13.31], [0.0, 2.15, 13.31], [-2.15, 6.45, 14.83], [-2.15, 2.15, 14.83], [-2.15, 4.3, 16.35], [-10.76, 0.0, 16.35], [-4.3, 4.3, 17.88], [0.0, 4.3, 17.88], [-12.84, 2.14, 19.38], [-0.02, 2.15, 19.39], [-2.1, 6.49, 20.84], [-2.21, 2.13, 20.87], [-2.19, 4.34, 22.36], [-10.72, -0.03, 22.5], [-0.07, 4.44, 23.83], [-8.61, 0.01, 7.09], [-4.3, 1.87, 7.14], [-4.3, 6.74, 7.14], [-6.45, 2.15, 8.73], [-6.45, -2.15, 8.73], [-6.47, 0.0, 10.27], [-2.14, 0.0, 10.27], [-8.61, 0.0, 11.79], [-4.3, 0.0, 11.79], [-4.3, 2.15, 13.31], [-4.3, 6.45, 13.31], [-6.45, 2.15, 14.83], [-6.45, 6.45, 14.83], [-6.45, 0.0, 16.35], [-2.15, 0.0, 16.35], [-8.61, 0.0, 17.88], [-4.3, 0.0, 17.88], [-4.36, 2.15, 19.4], [-4.29, 6.47, 19.38], [-6.46, 2.04, 21.01], [-6.47, -2.14, 20.87], [-6.69, -0.11, 22.55], [-1.91, 0.04, 22.39], [-4.3, -0.6, 23.3], [-8.07, 5.28, 36.11], [-6.18, 3.13, 35.74], [-4.57, 5.28, 35.71], [-8.65, 3.12, 34.29], [-6.26, 3.11, 32.88], [-4.5, 5.27, 32.7], [-2.7, 3.12, 32.47], [-6.76, 5.27, 31.06], [-4.32, 5.27, 29.71], [-9.01, 5.26, 29.47], [-7.26, 3.11, 29.21], [-4.91, 3.15, 27.82], [-8.9, 5.36, 26.38], [-7.27, 3.11, 26.1], [-5.58, 5.31, 26.19], [-9.74, 3.02, 24.74], [-8.07, 0.98, 36.11], [-6.18, -1.17, 35.74], [-4.57, 0.98, 35.71], [-8.65, -1.18, 34.29], [-6.26, -1.19, 32.88], [-4.5, 0.96, 32.7], [-2.7, 7.42, 32.47], [-6.76, 0.96, 31.06], [-4.38, 0.98, 29.62], [-8.98, 0.96, 29.4], [-7.19, -1.19, 29.29], [-4.74, -1.19, 27.82], [-9.03, 0.99, 26.44], [-7.21, -1.05, 26.48], [-5.44, 1.03, 25.97], [-9.2, -1.19, 24.5], [-1.62, 7.43, 36.11], [-12.63, 0.98, 35.74], [-11.02, 3.13, 35.71], [-2.19, 5.27, 34.29], [-12.72, 0.96, 32.88], [-10.95, 3.11, 32.7], [-9.15, 0.97, 32.47], [-0.3, 7.42, 31.06], [-10.8, 3.1, 29.69], [-2.59, 7.45, 29.51], [-0.87, 5.27, 29.19], [-11.35, 0.9, 27.94], [-2.82, 6.86, 25.86], [-0.77, 5.16, 26.21], [-12.03, 3.03, 26.15], [-4.19, 5.36, 23.94], [-1.62, 3.13, 36.11], [-12.63, -3.32, 35.74], [-11.02, -1.17, 35.71], [-2.19, 0.97, 34.29], [-12.72, -3.34, 32.88], [-10.95, -1.19, 32.7], [-9.15, 5.27, 32.47], [-0.3, 3.12, 31.06], [-10.76, -1.2, 29.75], [-2.58, 3.09, 29.46], [-0.78, 0.97, 29.23], [-11.24, -3.36, 27.85], [-2.49, 3.09, 26.51], [-0.68, 0.99, 26.4], [-11.67, -1.19, 26.05], [-2.96, 0.87, 24.96]], "relaxed_positions_A": [[-0.0, 0.01, 7.09], [-8.6, -2.43, 7.14], [-8.6, 2.44, 7.14], [-10.75, -2.15, 8.73], [-10.76, 2.15, 8.73], [-10.77, 4.3, 10.27], [-6.44, 4.3, 10.27], [0.0, 0.0, 11.79], [-8.61, 4.3, 11.79], [-8.61, -2.15, 13.31], [-8.61, 2.15, 13.31], [-10.76, -2.15, 14.83], [-10.76, 2.15, 14.83], [-10.76, 4.3, 16.35], [-6.45, 4.3, 16.35], [0.0, 0.0, 17.88], [-8.61, 4.3, 17.88], [-8.64, -2.16, 19.39], [-8.57, 2.15, 19.41], [-10.78, -2.17, 20.94], [-10.69, 2.17, 20.94], [-11.0, 4.24, 22.51], [-6.39, 4.31, 22.44], [-8.65, 5.19, 23.4], [-4.31, 4.31, 7.09], [-12.9, 1.87, 7.14], [-12.91, -1.86, 7.14], [-2.15, 6.45, 8.73], [-2.15, 2.15, 8.73], [-2.16, 4.3, 10.27], [-10.74, 0.0, 10.27], [-4.3, 4.3, 11.79], [0.0, 4.3, 11.79], [0.0, 6.45, 13.31], [0.0, 2.15, 13.31], [-2.15, 6.45, 14.83], [-2.15, 2.15, 14.83], [-2.15, 4.3, 16.35], [-10.76, 0.0, 16.35], [-4.3, 4.3, 17.88], [0.0, 4.3, 17.88], [-12.86, 2.14, 19.39], [-0.01, 2.15, 19.39], [-2.11, 6.49, 20.89], [-2.2, 2.15, 20.88], [-2.18, 4.34, 22.41], [-10.76, -0.04, 22.5], [-0.07, 4.46, 23.91], [-8.61, 0.01, 7.09], [-4.3, 1.87, 7.14], [-4.3, 6.74, 7.14], [-6.45, 2.15, 8.73], [-6.45, -2.15, 8.73], [-6.47, 0.0, 10.27], [-2.14, 0.0, 10.27], [-8.61, 0.0, 11.79], [-4.3, 0.0, 11.79], [-4.3, 2.15, 13.31], [-4.3, 6.45, 13.31], [-6.45, 2.15, 14.83], [-6.45, 6.45, 14.83], [-6.45, 0.0, 16.35], [-2.15, 0.0, 16.35], [-8.61, 0.0, 17.88], [-4.3, 0.0, 17.88], [-4.35, 2.15, 19.4], [-4.28, 6.46, 19.38], [-6.46, 2.06, 21.01], [-6.45, -2.17, 20.86], [-6.68, -0.12, 22.51], [-1.93, 0.06, 22.4], [-4.32, -0.61, 23.36], [-8.07, 5.29, 36.1], [-6.17, 3.15, 35.73], [-4.56, 5.3, 35.7], [-8.64, 3.14, 34.28], [-6.26, 3.13, 32.87], [-4.49, 5.28, 32.69], [-2.69, 3.13, 32.46], [-6.75, 5.28, 31.05], [-4.32, 5.27, 29.67], [-9.02, 5.26, 29.46], [-7.26, 3.1, 29.25], [-4.91, 3.17, 27.81], [-8.9, 5.43, 26.27], [-7.31, 3.14, 26.25], [-5.61, 5.35, 26.2], [-9.69, 3.12, 24.71], [-8.07, 0.99, 36.1], [-6.17, -1.16, 35.73], [-4.56, 0.99, 35.7], [-8.64, -1.17, 34.28], [-6.26, -1.17, 32.87], [-4.49, 0.98, 32.69], [-2.69, 7.44, 32.46], [-6.75, 0.98, 31.05], [-4.37, 0.99, 29.58], [-8.97, 0.94, 29.33], [-7.19, -1.19, 29.33], [-4.76, -1.16, 27.83], [-9.07, 1.02, 26.32], [-7.25, -1.02, 26.55], [-5.46, 1.05, 26.03], [-9.04, -1.06, 24.39], [-1.61, 7.45, 36.1], [-12.63, 1.0, 35.73], [-11.02, 3.15, 35.7], [-2.19, 5.29, 34.28], [-12.71, 0.98, 32.87], [-10.94, 3.13, 32.69], [-9.14, 0.98, 32.46], [-0.3, 7.43, 31.05], [-10.79, 3.09, 29.64], [-2.57, 7.45, 29.47], [-0.82, 5.28, 29.24], [-11.34, 0.93, 27.9], [-2.85, 6.84, 25.86], [-0.79, 5.17, 26.29], [-12.04, 3.03, 26.08], [-4.23, 5.36, 23.93], [-1.61, 3.14, 36.1], [-12.63, -3.31, 35.73], [-11.02, -1.16, 35.7], [-2.19, 0.99, 34.28], [-12.71, -3.32, 32.87], [-10.94, -1.17, 32.69], [-9.14, 5.28, 32.46], [-0.3, 3.13, 31.05], [-10.77, -1.2, 29.69], [-2.58, 3.1, 29.45], [-0.76, 0.99, 29.23], [-11.22, -3.35, 27.8], [-2.49, 3.09, 26.49], [-0.7, 0.99, 26.43], [-11.66, -1.18, 26.04], [-2.98, 0.85, 24.99]], "largest_force_eV_per_A": 0.021}, "notes_on_the_results": {"warnings": ["ZnTe's bare levels, and so the dipole, are those of its partly filled plane, and may be far from a real surface's. So may the line-up, where the crystals hardly bond.", "The joined cell has rearranged, moving an atom of Au in AuSn by 1.6 Å, and another search could end elsewhere.", "The crystals have begun to react or mix, and the values include that. These atoms have lost at least half of their shortest bonds to their own crystal, and are bonded to the other: 1 Au of AuSn (from Sn to Zn).", "Alone, the slab of ZnTe has rearranged, moving an atom of Zn by 1.4 Å. Its bare levels are that slab's, and the work is measured against it.", "Alone, the slab of AuSn has rearranged, moving an atom of Sn by 2.6 Å. Its bare levels are that slab's, and the work is measured against it.", "The joined cell is the search's own, and wasn't started again from the lower bare film, so it may not be the lowest. A lower one would have a higher work, and could have another line-up and dipole.", "The comparison with measurements had each search's own bare slabs and joined cell, so it doesn't test a work that is found this way."], "why_null": "Values of other_endings that aren't known to be sound are left out."}, "run_times": ["structure search with the learned potential PET-MAD and D3 (136 atoms): 231 s on 16 vCPUs (Intel Xeon).", "r²SCAN+rVV10 potentials and edges of a bulk crystal in our DFT code (2 atoms): 4 s on 16 vCPUs (AMD EPYC).", "HSE06 band edges of a bulk crystal in our DFT code (2 atoms): 26 s on 16 vCPUs (Intel Xeon).", "r²SCAN+rVV10 relaxation of a slab in our DFT code, 7 runs (64 to 136 atoms): 45 to 542 s each on 16 vCPUs (AMD EPYC, Intel Xeon).", "r²SCAN+rVV10 single point of a slab in our DFT code, 3 runs (136 atoms): 227 to 345 s each on 60 vCPUs (AMD EPYC, Intel Xeon).", "r²SCAN+rVV10 single point of a slab in our DFT code, 4 runs (64 to 72 atoms): 114 to 208 s each on 16 vCPUs (AMD EPYC, Intel Xeon).", "r²SCAN+rVV10 relaxation of the film that starts from the table's slab in our DFT code (64 atoms): 75 s on 16 vCPUs (Intel Xeon).", "r²SCAN+rVV10 single point of the film that starts from the table's slab in our DFT code (64 atoms): 281 s on 16 vCPUs (Intel Xeon).", "HSE06 band edges of ZnTe, at listed points and over the zone, in our DFT code (2 atoms): 11 s on 16 vCPUs (Intel Xeon)."]}